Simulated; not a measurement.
{"property": "wetting of a surface by a metal: the energies of its first pseudomorphic layers", "metal": "Ti", "substrate": "V(100)", "series": ["Whole layers on V(100), by the metal", "Whole layers of Ti, by the substrate"], "slab": "The slab was cut from the bulk crystal, and its lowest 2 atoms are held. Its cell has 10 atoms.", "method": "Plane-wave PAW DFT, with a dipole correction, a 16×16 k-mesh shifted off Γ and 0.15 eV of Gaussian smearing, from which the energies are extrapolated to none. r²SCAN+rVV10 (cutoff 450 eV) chose the structures. PBEsol (420 eV), rev-vdW-DF2 (420 eV) and RPBE (420 eV) relaxed those again wherever they give a value, with no wider search. Each of these has its own lattice constant. In the DFT code each final energy had a search for lower electronic states with collinear spins, which doesn't try every magnetic order. There is no spin–orbit, zero-point or thermal term, and no vibrations were calculated. The free atom is in each method's lowest state, which needn't be the real atom's.", "search": "Each layer has one atom in the face's smallest cell. It was relaxed from each deep hollow of the best stack so far. Each method then relaxed the best again from a shifted start with no symmetry, while the other places may be saddles. The buried layer began as the first, with its atom and the substrate's top one swapped. The face's smallest cell allows nothing with a longer period, such as a slightly denser or looser layer, a dislocation, a ripple, or an alloy or antiferromagnetic order within a layer, any of which could lie lower. The clean face is unreconstructed too, which favours wetting where the real one reconstructs.", "definitions": "A layer's energy is the best stack's with it less the best without it, for each atom, over the unstrained bulk metal. If the first is negative, a whole layer is lower than large islands on this bare surface, so the metal wets it in equilibrium. If it's positive, this pseudomorphic layer alone doesn't wet.", "known_errors": "This method missed our own mark against measurements. In r²SCAN+rVV10 the first layer's sign gave the observed growth in 29 of 35 pairs, and wrongly said 'wets' in 1 and 'does not wet' in 5, while guessing that metals alone are wetted gets 29. Most of the latter misses are cobalt's. Real growth needn't be in equilibrium, and no nitride or carbide was among those pairs. On twelve of their own faces, metals' layers, which should be zero, were within 0.04 eV of it (about 1% of their cohesive energies). The smallest cell can hold a layer that isn't stable. Growing a stack layer by layer can miss a lower one. ", "doubts": ["Some of these results are doubtful; see the notes after them."], "layers'_energies_over_the_bulk_metal_eV": {"layer 1": {"r²SCAN+rVV10": -0.48, "PBEsol": -0.51, "rev-vdW-DF2": -0.48, "RPBE": -0.42}, "layer 2": {"r²SCAN+rVV10": 0.17, "PBEsol": 0.22, "rev-vdW-DF2": 0.21, "RPBE": 0.21}, "layer 3": {"r²SCAN+rVV10": 0.07, "PBEsol": 0.04, "rev-vdW-DF2": 0.04, "RPBE": 0.05}}, "agreement_on_the_sign": {"layer 1": "all 4 methods agree", "layer 2": "all 4 methods agree", "layer 3": "too close to tell, as a value is within 0.04 eV of zero"}, "first_layer's_change_of_the_surface_energy_J_per_m2": {"r²SCAN+rVV10": -0.87, "PBEsol": -0.93, "rev-vdW-DF2": -0.86, "RPBE": -0.74}, "first_layer's_binding_against_free_atoms_eV": {"r²SCAN+rVV10": 5.35, "PBEsol": 6.33, "rev-vdW-DF2": 5.86, "RPBE": 5.24}, "first_layer_buried_under_the_substrate's_top_layer_over_lying_on_it_eV": {"r²SCAN+rVV10": 0.68, "PBEsol": 0.89, "rev-vdW-DF2": 0.84, "RPBE": 0.8}, "free_atom's_unpaired_electrons": {"r²SCAN+rVV10": 4.0, "PBEsol": 4.0, "rev-vdW-DF2": 3.5, "RPBE": 3.7}, "bulk_metal_cohesive_energy_eV": {"r²SCAN+rVV10": 4.87, "PBEsol": 5.82, "rev-vdW-DF2": 5.38, "RPBE": 4.81}, "in_r²SCAN+rVV10": {"surface_cell_ang": [[2.975, 0.0], [0.0, 2.975]], "bulk_metal": "hcp, with a = 2.928 Å and c = 4.625 Å", "principal_strains_of_the_layers_percent": {"against fcc (100) at the same volume per atom": [2.7, 2.7]}, "clean_slab": {"work_function_eV": 3.85}, "with 1 layer": {"neighbours_beneath_from_the_first_layer_up": ["4 V at 2.62 Å and 1 V at 3.02 Å, and straight above V at a depth of 3.02 Å"], "Hirshfeld_moments_from_the_first_layer_up_muB": [-0.38], "top_layer's_d_band_centre_within_-10_to_8_eV_of_the_Fermi_level_eV": 1.25, "work_function_eV": 3.9, "atoms_ang": ["V 0.000 0.000 2.000", "V 1.488 1.488 3.488", "V -0.001 0.000 4.962", "V 1.483 1.488 6.474", "V -0.012 0.000 7.953", "V 1.468 1.488 9.440", "V -0.027 0.000 10.929", "V 1.456 1.488 12.423", "V -0.033 0.000 13.922", "V 1.455 1.488 15.372", "Ti 2.943 2.975 16.939"]}, "with 2 layers": {"neighbours_beneath_from_the_first_layer_up": ["4 V at 2.74 Å and 1 V at 3.20 Å, and straight above V at a depth of 3.20 Å", "4 Ti at 2.79 Å, and straight above V at a depth of 3.59 Å"], "Hirshfeld_moments_from_the_first_layer_up_muB": [0.18, 0.95], "top_layer's_d_band_centre_within_-10_to_8_eV_of_the_Fermi_level_eV": 1.2, "work_function_eV": 4.07, "atoms_ang": ["V 0.000 0.000 2.000", "V 1.488 1.488 3.488", "V -0.002 0.000 4.963", "V 1.480 1.488 6.474", "V -0.014 0.000 7.947", "V 1.469 1.488 9.437", "V -0.023 0.000 10.921", "V 1.462 1.488 12.414", "V -0.026 0.000 13.904", "V 1.460 1.488 15.348", "Ti 2.947 2.975 17.100", "Ti 4.435 4.463 18.935"]}, "with 3 layers": {"neighbours_beneath_from_the_first_layer_up": ["4 V at 2.68 Å and 1 V at 3.09 Å, and straight above V at a depth of 3.09 Å", "4 Ti at 2.95 Å, and straight above V at a depth of 3.73 Å", "4 Ti at 2.79 Å, and straight above Ti at a depth of 3.91 Å"], "Hirshfeld_moments_from_the_first_layer_up_muB": [0.37, 0.66, -0.86], "top_layer's_d_band_centre_within_-10_to_8_eV_of_the_Fermi_level_eV": 1.13, "work_function_eV": 4.07, "atoms_ang": ["V 0.000 0.000 2.000", "V 1.488 1.488 3.488", "V -0.001 0.000 4.963", "V 1.486 1.488 6.473", "V -0.003 0.000 7.949", "V 1.483 1.488 9.437", "V -0.005 0.000 10.921", "V 1.482 1.488 12.418", "V -0.005 0.000 13.910", "V 1.484 1.488 15.346", "Ti 2.972 2.975 17.004", "Ti 4.460 4.463 19.072", "Ti 5.947 5.950 20.910"]}, "with the buried layer": {"top_atoms_ang": ["V 1.477 1.488 12.423", "V -0.009 0.000 13.852", "Ti 1.479 1.488 15.575", "V 2.966 2.975 17.365"]}}, "notes_on_the_results": {"doubts": ["The program questioned the state or energy of the stack of 3 in r²SCAN+rVV10 (unconfirmed_state).", "The clean slab is magnetic in r²SCAN+rVV10 and RPBE, which may be an artefact, and the energies there include whatever of that magnetism the metal quenches."]}, "run_times": ["r²SCAN+rVV10 relaxation of a bulk metal in the DFT code, 2 runs (1 to 2 atoms): 10 to 12 s each on 8 vCPUs (AMD EPYC).", "r²SCAN+rVV10 relaxation of a clean slab (10 atoms): 377 s on 16 vCPUs (AMD EPYC).", "r²SCAN+rVV10 relaxation of whole layers, with the search for lower states, in the DFT code, 7 runs (11 to 13 atoms): 319 to 1,842 s each on 8 vCPUs (AMD EPYC).", "r²SCAN+rVV10 relaxation of whole layers from a shifted start, with no symmetry, in the DFT code, 8 runs (11 to 13 atoms): 271 to 675 s each on 8 vCPUs (AMD EPYC).", "PBEsol relaxation of a bulk metal in the DFT code, 2 runs (1 to 2 atoms): 9 to 11 s each on 8 vCPUs (AMD EPYC).", "PBEsol relaxation of a clean slab (10 atoms): 21 s on 16 vCPUs (AMD EPYC).", "PBEsol relaxation of whole layers, with the search for lower states, in the DFT code, 4 runs (11 to 13 atoms): 234 to 462 s each on 8 vCPUs (AMD EPYC).", "PBEsol relaxation of whole layers from a shifted start, with no symmetry, in the DFT code, 4 runs (11 to 13 atoms): 85 to 348 s each on 8 vCPUs (AMD EPYC).", "rev-vdW-DF2 relaxation of a bulk metal in the DFT code, 2 runs (1 to 2 atoms): 9 to 11 s each on 8 vCPUs (AMD EPYC).", "rev-vdW-DF2 relaxation of a clean slab (10 atoms): 24 s on 16 vCPUs (AMD EPYC).", "rev-vdW-DF2 relaxation of whole layers, with the search for lower states, in the DFT code, 4 runs (11 to 13 atoms): 219 to 301 s each on 8 vCPUs (AMD EPYC).", "rev-vdW-DF2 relaxation of whole layers from a shifted start, with no symmetry, in the DFT code, 4 runs (11 to 13 atoms): 85 to 372 s each on 8 vCPUs (AMD EPYC).", "RPBE relaxation of a bulk metal in the DFT code, 2 runs (1 to 2 atoms): 9 to 10 s each on 8 vCPUs (AMD EPYC).", "RPBE relaxation of a clean slab (10 atoms): 34 s on 16 vCPUs (AMD EPYC).", "RPBE relaxation of whole layers, with the search for lower states, in the DFT code, 4 runs (11 to 13 atoms): 371 to 782 s each on 8 vCPUs (AMD EPYC).", "RPBE relaxation of whole layers from a shifted start, with no symmetry, in the DFT code, 4 runs (11 to 13 atoms): 231 to 350 s each on 8 vCPUs (AMD EPYC).", "r²SCAN+rVV10 single point of a clean slab, with the search for lower states, in the DFT code (10 atoms): 123 s on 16 vCPUs (AMD EPYC).", "r²SCAN+rVV10 states of a free atom in the DFT code (1 atoms): 146 s on 8 vCPUs (AMD EPYC).", "PBEsol single point of a clean slab, with the search for lower states, in the DFT code (10 atoms): 49 s on 16 vCPUs (AMD EPYC).", "PBEsol states of a free atom in the DFT code (1 atoms): 24 s on 8 vCPUs (AMD EPYC).", "rev-vdW-DF2 single point of a clean slab, with the search for lower states, in the DFT code (10 atoms): 58 s on 16 vCPUs (AMD EPYC).", "rev-vdW-DF2 states of a free atom in the DFT code (1 atoms): 72 s on 8 vCPUs (AMD EPYC).", "RPBE single point of a clean slab, with the search for lower states, in the DFT code (10 atoms): 94 s on 16 vCPUs (AMD EPYC).", "RPBE states of a free atom in the DFT code (1 atoms): 65 s on 8 vCPUs (AMD EPYC)."]}